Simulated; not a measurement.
{"material": "C2/m Nb₂Se(100) on P3₁21 Se(10-10)", "family": "metals on semiconductors and insulators", "design": {"substrate": "Se", "film": "Nb2Se", "fit": 1}, "method": "One abrupt interface between two stoichiometric slabs in vacuum, at 0 K, with the film strained to the substrate. Indices are on the axes of each space group's standard setting. Each crystal was relaxed beforehand in r²SCAN+rVV10 in VASP. The learned potential PET-MAD ranked its faces and endings, and with D3 chose the arrangement, and but for magnetic metals and some other magnets set the film's thinning and inner displacements and each slab's far face, which DFT holds as they are. r²SCAN+rVV10 in our DFT code (PAW, 480 eV, dipole correction) relaxed up to 6 Å on each side of the interface, and the same atoms of each slab alone, for up to three pairs of endings. The values are those of the pair with the highest work of separation less the cost of its two cuts, which is the potential's less what the bare slabs gain in DFT. Band edges are those of the unstrained bulk crystals in HSE06, plus any spin–orbit shift from r²SCAN in VASP, lined up by the atoms' potentials in each slab's middle, and followed to the interface along any field there.", "check_against_measurements": {"summary": "The barriers were compared with published measurements on 249 pairs, whatever face was measured and with a pair's two barriers related by its measured gap, and were 0.45 eV off for electrons and 0.53 for holes (root mean square), with the largest misses on wide gaps. Their differences between two substrates under one metal beat predicting none, though for electrons only narrowly without the gaps of over 5 eV, but those between two metals on one substrate didn't: they were 0.44 eV off against 0.38, though 70% of those measured at 0.2 eV or more had the right sign. The works were compared with those of 62 pairs, mostly from liquid drops on ceramics or glass and then raised by 28% (the median by which the solid metals' calculated surface energies exceed their liquids' measured surface tensions), and were 0.76 J/m² too high on average, most of all on nitrides, SiC and diamond, and their differences were worse than predicting none (1.04 against 0.54 J/m²). The dipole is unchecked. Where two metals' barriers were calculated to differ by 0.65 eV or more, the measured difference was typically a third of that, so a ranking of metals is the calculation's, and may not hold in real contacts. The 25 electron barriers that were calculated at 0.6 eV or less, with 1.5 eV or more for holes, were 0.5 eV too low on average. About a fifth of the library was added after this comparison: most of its magnets, ordered alloys and semimetals, every crystal of over 24 atoms, and those with Pr, Nd or a noble gas. Eleven electron barriers with those metals, seven of them Cr's, were then 0.77 eV off, or 0.43 without Cr on BN, which was 2.2 eV too low. Three more were stopped unfinished.", "properties": {"electron barrier": {"bar": "missed, with an error in a change of substrate of 0.63 eV, against a bar of 0.40 and 1.31 for predicting no change", "least_change_taken_as_resolved": "0.65 eV"}, "hole barrier": {"bar": "missed, with an error in a change of substrate of 0.80 eV, against a bar of 0.40 and 1.71 for predicting no change", "least_change_taken_as_resolved": "0.8 eV"}}, "failed": {"a barrier's change between two metals on one substrate": "an error of 0.44 eV, against a bar of 0.40 and 0.38 for predicting no change", "work of separation": "an error in a change of 1.04 J/m², against a bar of 0.45 and 0.54 for predicting no change"}}, "known_limit": "Against measurements of liquid metals on crystals with a gap, this method's works of separation did worse than predicting no change. They are those of ideal, clean faces, and can be many times the measured ones, above all on diamond, SiC and nitrides.", "warnings": ["Nothing tests how far the two crystals would react in time, or whether this interface could be grown. Other faces, endings or oxygen contents can give very different values."], "caution": "Some of these results are doubtful; see the notes after them.", "substrate": {"formula": "Se", "space_group": "P3_121", "lattice_lengths_A": [4.312, 4.312, 5.031], "face": "(10-10)", "cells_in_the_ending": 1, "outer_planes_before_relaxing": "Se, Se at 0.9 Å, Se at 1.7 Å", "hse06_gap_eV": 1.57, "r2scan_rvv10_gap_without_spin_orbit_coupling_eV": 1.09, "spin_orbit_coupling_included": true, "bare_ionisation_energy_eV": 5.42, "bare_electron_affinity_eV": 3.85}, "film": {"formula": "Nb2Se", "space_group": "C2/m", "lattice_lengths_A": [13.995, 3.426, 9.312], "face": "(100)", "cells_in_the_ending": 1, "outer_planes_before_relaxing": "Nb₂Se, Se at 0.9 Å, Nb at 2.0 Å, Nb₂ at 2.4 Å", "on_the_relaxed_bare_face": "each element's outermost atom lies at a depth of 0.0 Å for Se and 0.2 Å for Nb", "note": "The lattice lengths are the unstrained crystal's, and the bare levels the strained film's.", "bare_work_function_eV": 4.01}, "fit": "4 cells of Nb₂Se(100) on 6 of Se(10-10), with [011] along [0001], in 130.2 Å² and 204 atoms; the film is strained by +2.0% and +0.0% in the plane and −0.8% along its normal", "values": {"electron_barrier_eV": 1.11, "hole_barrier_eV": 0.47, "work_of_separation_J_per_m2": 1.76, "shortest_distance_across_A": 2.51, "interface_dipole_eV": -0.94}, "standard_errors": {}, "definitions": {"electron_barrier_eV": "The substrate's conduction edge less the Fermi level.", "hole_barrier_eV": "The Fermi level less the substrate's valence edge.", "work_of_separation_J_per_m2": "The energy to part the interface into two relaxed slabs, with the film still strained.", "shortest_distance_across_A": "The shortest distance between an atom of the substrate and one of the film.", "interface_dipole_eV": "How far joining raises the film's levels against the substrate's, from where a common vacuum level puts them."}, "search": ["the learned potential PET-MAD, with D3's dispersion, relaxed 32 placings, and has a work of separation of 1.92 J/m² for this one", "Se ends, before relaxing and in one cell of its face, in Se, Se at 0.9 Å, Se at 1.7 Å", "Nb₂Se ends, before relaxing and in one cell of its face, in Nb₂Se, Se at 0.9 Å, Nb at 2.0 Å, Nb₂ at 2.4 Å"], "other_endings": [], "bonding": "shortest distance across 2.51 Å (Nb–Se, the film's atom first); contacts within 1.17 times their covalent radii and 0.7 Å of both atoms' shortest: Nb–Se 12.3 per nm² at 2.51–2.70 Å", "structure": {"cell_A": [[0.0, 10.062, 0.0], [-12.936, -5.031, 0.0], [0.0, 0.0, 48.0]], "symbols": "Se Se Se Se Se Se Se Se Se Se Se Se Se Se Se Se Se Se Se Se Se Se Se Se Se Se Se Se Se Se Se Se Se Se Se Se Se Se Se Se Se Se Se Se Se Se Se Se Se Se Se Se Se Se Se Se Se Se Se Se Se Se Se Se Se Se Se Se Se Se Se Se Se Se Se Se Se Se Se Se Se Se Se Se Se Se Se Se Se Se Se Se Se Se Se Se Se Se Se Se Se Se Se Se Se Se Se Se Se Nb Nb Se Nb Nb Nb Nb Se Nb Nb Se Se Nb Nb Se Nb Nb Nb Nb Se Nb Nb Se Se Nb Nb Se Nb Nb Nb Nb Se Nb Nb Se Se Nb Nb Se Nb Nb Nb Nb Se Nb Nb Se Se Nb Nb Se Nb Nb Nb Nb Se Nb Nb Se Se Nb Nb Se Nb Nb Nb Nb Se Nb Nb Se Se Nb Nb Se Nb Nb Nb Nb Se Nb Nb Se Se Nb Nb Se Nb Nb Nb Nb Se Nb Nb Se", "substrate_atoms": 108, "positions_from_the_learned_potential_A": [[-6.02, -0.11, 6.51], [-7.44, 1.6, 7.29], [-6.0, 3.26, 8.21], [-8.17, -0.01, 10.39], [-5.29, 1.68, 11.23], [-8.13, 3.35, 12.09], [-5.98, -0.0, 14.12], [-7.45, 1.68, 14.97], [-5.98, 3.35, 15.82], [-8.13, 0.0, 17.85], [-5.29, 1.68, 18.7], [-8.13, 3.35, 19.55], [-5.98, 0.0, 21.59], [-7.41, 1.71, 22.43], [-6.06, 3.41, 23.33], [-8.78, 0.85, 25.48], [-5.54, 1.07, 25.81], [-6.91, 3.27, 28.08], [-6.02, 4.93, 6.51], [-7.44, 6.63, 7.29], [-6.0, -1.77, 8.21], [-8.17, 5.02, 10.39], [-5.29, 6.71, 11.23], [-8.13, -1.68, 12.09], [-5.98, 5.03, 14.12], [-7.45, 6.71, 14.97], [-5.98, -1.68, 15.82], [-8.13, 5.03, 17.85], [-5.29, 6.71, 18.7], [-8.13, -1.68, 19.55], [-5.98, 5.03, 21.59], [-7.53, 6.68, 22.31], [-6.13, -1.71, 23.22], [-7.78, 5.98, 25.9], [-5.74, 6.16, 27.02], [-7.28, -0.55, 26.59], [-1.71, -0.11, 6.51], [-3.13, 1.6, 7.29], [-1.69, 3.26, 8.21], [-3.86, -0.01, 10.39], [-0.98, 1.68, 11.23], [-3.82, 3.35, 12.09], [-1.66, 0.0, 14.12], [-3.14, 1.68, 14.97], [-1.66, 3.35, 15.82], [-3.82, 0.0, 17.85], [-0.98, 1.68, 18.7], [-3.82, 3.35, 19.55], [-1.66, -0.0, 21.59], [-3.07, 1.68, 22.52], [-1.65, 3.38, 23.31], [-3.73, -0.27, 25.38], [-0.38, 0.69, 28.03], [-3.59, 2.21, 28.06], [-1.71, 4.93, 6.51], [-3.13, 6.63, 7.29], [-1.69, 8.29, 8.21], [-3.86, 5.02, 10.39], [-0.98, 6.71, 11.23], [-3.82, 8.39, 12.09], [-1.66, 5.03, 14.12], [-3.14, 6.71, 14.97], [-1.66, 8.39, 15.82], [-3.82, 5.03, 17.85], [-0.98, 6.71, 18.7], [-3.82, 8.39, 19.55], [-1.66, 5.03, 21.59], [-3.08, 6.7, 22.5], [-1.53, 8.36, 23.23], [-2.74, 5.02, 27.07], [-1.76, 7.2, 27.0], [-3.44, -1.26, 27.57], [-10.33, 4.93, 6.51], [-11.75, -3.43, 7.29], [-10.32, -1.77, 8.21], [-12.48, 5.02, 10.39], [-9.61, -3.35, 11.23], [-12.44, -1.68, 12.09], [-10.29, 5.03, 14.12], [-11.76, -3.35, 14.97], [-10.29, -1.68, 15.82], [-12.44, 5.03, 17.85], [-9.61, -3.35, 18.7], [-12.44, -1.68, 19.55], [-10.29, 5.03, 21.59], [-11.65, -3.38, 22.41], [-10.24, -1.67, 23.3], [-11.86, 4.38, 24.96], [-9.2, -2.57, 27.01], [-12.56, -1.84, 26.97], [-10.33, -0.11, 6.51], [-11.75, 1.6, 7.29], [-10.32, 3.26, 8.21], [-12.48, -0.01, 10.39], [-9.61, 1.68, 11.23], [-12.44, 3.35, 12.09], [-10.29, 0.0, 14.12], [-11.76, 1.68, 14.97], [-10.29, 3.35, 15.82], [-12.44, 0.0, 17.85], [-9.61, 1.68, 18.7], [-12.44, 3.35, 19.55], [-10.29, 0.0, 21.59], [-11.86, 1.55, 22.4], [-10.49, 3.32, 23.57], [-12.32, 0.41, 26.24], [-10.37, 1.34, 27.12], [-10.12, 4.57, 28.1], [-12.16, 4.06, 41.49], [-9.83, 5.32, 41.33], [-10.68, -2.04, 41.0], [-8.35, -0.78, 40.64], [-10.8, 2.73, 39.53], [-11.6, -4.48, 39.15], [-12.4, -1.66, 38.87], [-9.94, -0.06, 38.58], [-12.39, 3.48, 37.54], [-10.09, 4.69, 36.76], [-10.89, -2.56, 36.73], [-11.8, -0.08, 36.62], [-0.98, 9.4, 34.51], [-11.59, -4.47, 34.39], [-12.39, -1.67, 34.36], [-10.1, -0.49, 33.61], [-12.52, 3.08, 32.6], [-10.08, 4.67, 32.23], [-10.9, -2.62, 31.93], [-11.72, 0.17, 31.64], [-1.21, 8.73, 30.58], [-11.82, 4.92, 29.98], [-12.66, -2.27, 29.5], [-10.32, -1.04, 29.72], [-2.46, 0.28, 41.49], [-0.13, 1.55, 41.33], [-0.98, 4.25, 41.0], [-11.59, 0.47, 40.64], [-1.1, 9.02, 39.53], [-1.89, 1.81, 39.15], [-2.7, 4.63, 38.87], [-0.24, 6.23, 38.58], [-2.69, -0.3, 37.54], [-0.39, 0.92, 36.76], [-1.19, 3.72, 36.73], [-2.1, 6.21, 36.62], [-4.21, 0.59, 34.51], [-1.89, 1.82, 34.39], [-2.69, 4.62, 34.36], [-0.39, 5.81, 33.62], [-2.83, -0.66, 32.58], [-0.39, 0.9, 32.2], [-1.19, 3.68, 31.92], [-1.99, 6.44, 31.64], [-4.47, -0.02, 30.59], [-2.13, 1.1, 29.89], [-2.91, 4.13, 29.55], [-0.57, 5.26, 29.71], [-5.69, 1.54, 41.49], [-3.36, 2.81, 41.33], [-4.21, 5.51, 41.0], [-1.88, 6.76, 40.64], [-4.33, 0.22, 39.53], [-5.13, 3.07, 39.15], [-5.93, 5.89, 38.87], [-3.48, 7.49, 38.58], [-5.92, 0.96, 37.54], [-3.62, 2.18, 36.76], [-4.42, 4.98, 36.73], [-5.33, 7.46, 36.62], [-7.44, 1.85, 34.51], [-5.12, 3.07, 34.39], [-5.92, 5.87, 34.36], [-3.63, 7.07, 33.6], [-6.07, 0.58, 32.6], [-3.61, 2.16, 32.21], [-4.44, 4.95, 31.95], [-5.28, 7.75, 31.66], [-7.68, 1.2, 30.56], [-5.36, 2.45, 29.96], [-6.18, 5.3, 29.51], [-3.88, 6.56, 29.78], [-8.93, 2.8, 41.49], [-6.6, 4.06, 41.33], [-7.44, 6.77, 41.0], [-5.12, 8.02, 40.64], [-7.57, 1.48, 39.53], [-8.36, 4.33, 39.15], [-9.16, -2.92, 38.87], [-6.71, -1.31, 38.58], [-9.15, 2.22, 37.54], [-6.85, 3.44, 36.76], [-7.65, 6.24, 36.73], [-8.57, -1.34, 36.62], [-10.68, 3.11, 34.51], [-8.35, 4.33, 34.39], [-9.16, -2.93, 34.36], [-6.88, -1.73, 33.63], [-9.29, 1.83, 32.59], [-6.85, 3.42, 32.22], [-7.67, 6.21, 31.93], [-8.48, -1.09, 31.64], [-10.91, 2.45, 30.58], [-8.59, 3.68, 29.96], [-9.39, -3.49, 29.53], [-7.07, -2.27, 29.72]], "relaxed_positions_A": [[-6.02, -0.11, 6.51], [-7.44, 1.6, 7.29], [-6.0, 3.26, 8.21], [-8.17, -0.01, 10.39], [-5.29, 1.68, 11.23], [-8.13, 3.35, 12.09], [-5.98, 0.0, 14.12], [-7.45, 1.68, 14.97], [-5.98, 3.35, 15.82], [-8.13, 0.0, 17.85], [-5.29, 1.68, 18.7], [-8.13, 3.35, 19.55], [-5.98, 0.0, 21.59], [-7.42, 1.7, 22.42], [-6.04, 3.4, 23.32], [-8.76, 0.89, 25.5], [-5.55, 1.07, 25.8], [-6.91, 3.31, 28.09], [-6.02, 4.93, 6.51], [-7.44, 6.63, 7.29], [-6.0, -1.77, 8.21], [-8.17, 5.02, 10.39], [-5.29, 6.71, 11.23], [-8.13, -1.68, 12.09], [-5.98, 5.03, 14.12], [-7.45, 6.71, 14.97], [-5.98, -1.68, 15.82], [-8.13, 5.03, 17.85], [-5.29, 6.71, 18.7], [-8.13, -1.68, 19.55], [-5.98, 5.03, 21.59], [-7.52, 6.69, 22.32], [-6.12, -1.69, 23.24], [-7.8, 5.93, 25.95], [-5.69, 6.16, 26.97], [-7.27, -0.62, 26.52], [-1.71, -0.11, 6.51], [-3.13, 1.6, 7.29], [-1.69, 3.26, 8.21], [-3.86, -0.01, 10.39], [-0.98, 1.68, 11.23], [-3.82, 3.35, 12.09], [-1.66, 0.0, 14.12], [-3.14, 1.68, 14.97], [-1.66, 3.35, 15.82], [-3.82, 0.0, 17.85], [-0.98, 1.68, 18.7], [-3.82, 3.35, 19.55], [-1.66, 0.0, 21.59], [-3.11, 1.68, 22.49], [-1.67, 3.38, 23.3], [-3.7, -0.23, 25.41], [-0.37, 0.72, 28.03], [-3.59, 2.25, 28.04], [-1.71, 4.93, 6.51], [-3.13, 6.63, 7.29], [-1.69, 8.29, 8.21], [-3.86, 5.02, 10.39], [-0.98, 6.71, 11.23], [-3.82, 8.39, 12.09], [-1.66, 5.03, 14.12], [-3.14, 6.71, 14.97], [-1.66, 8.39, 15.82], [-3.82, 5.03, 17.85], [-0.98, 6.71, 18.7], [-3.82, 8.39, 19.55], [-1.66, 5.03, 21.59], [-3.12, 6.71, 22.51], [-1.57, 8.36, 23.23], [-2.68, 5.12, 27.05], [-1.66, 7.3, 27.04], [-3.37, -1.2, 27.61], [-10.33, 4.93, 6.51], [-11.75, -3.43, 7.29], [-10.32, -1.77, 8.21], [-12.48, 5.02, 10.39], [-9.61, -3.35, 11.23], [-12.44, -1.68, 12.09], [-10.29, 5.03, 14.12], [-11.76, -3.35, 14.97], [-10.29, -1.68, 15.82], [-12.44, 5.03, 17.85], [-9.61, -3.35, 18.7], [-12.44, -1.68, 19.55], [-10.29, 5.03, 21.59], [-11.65, -3.4, 22.44], [-10.26, -1.66, 23.33], [-11.77, 4.42, 25.02], [-9.25, -2.58, 26.97], [-12.59, -1.78, 26.92], [-10.33, -0.11, 6.51], [-11.75, 1.6, 7.29], [-10.32, 3.26, 8.21], [-12.48, -0.01, 10.39], [-9.61, 1.68, 11.23], [-12.44, 3.35, 12.09], [-10.29, 0.0, 14.12], [-11.76, 1.68, 14.97], [-10.29, 3.35, 15.82], [-12.44, 0.0, 17.85], [-9.61, 1.68, 18.7], [-12.44, 3.35, 19.55], [-10.29, 0.0, 21.59], [-11.82, 1.59, 22.39], [-10.43, 3.34, 23.61], [-12.28, 0.48, 26.18], [-10.35, 1.35, 27.15], [-10.1, 4.59, 28.11], [-12.18, 4.01, 41.48], [-9.85, 5.28, 41.32], [-10.7, -2.08, 40.99], [-8.38, -0.83, 40.63], [-10.82, 2.69, 39.52], [-11.62, -4.52, 39.14], [-12.42, -1.7, 38.86], [-9.97, -0.1, 38.57], [-12.41, 3.43, 37.53], [-10.11, 4.65, 36.76], [-10.91, -2.61, 36.73], [-11.82, -0.13, 36.61], [-1.0, 9.35, 34.5], [-11.61, -4.52, 34.38], [-12.41, -1.72, 34.35], [-10.11, -0.52, 33.62], [-12.54, 3.06, 32.57], [-10.09, 4.66, 32.21], [-10.93, -2.65, 31.93], [-11.72, 0.15, 31.65], [-1.22, 8.72, 30.56], [-11.83, 4.91, 29.98], [-12.66, -2.23, 29.44], [-10.36, -1.03, 29.73], [-2.48, 0.24, 41.48], [-0.15, 1.5, 41.32], [-1.0, 4.21, 40.99], [-11.61, 0.43, 40.63], [-1.12, 8.98, 39.52], [-1.92, 1.77, 39.14], [-2.72, 4.59, 38.86], [-0.27, 6.19, 38.57], [-2.71, -0.34, 37.53], [-0.41, 0.88, 36.76], [-1.21, 3.68, 36.73], [-2.12, 6.16, 36.61], [-4.23, 0.55, 34.5], [-1.91, 1.77, 34.38], [-2.71, 4.57, 34.35], [-0.41, 5.77, 33.62], [-2.84, -0.7, 32.55], [-0.41, 0.89, 32.18], [-1.21, 3.64, 31.91], [-2.0, 6.44, 31.65], [-4.5, -0.04, 30.55], [-2.16, 1.08, 29.87], [-2.87, 4.16, 29.48], [-0.55, 5.28, 29.71], [-5.72, 1.5, 41.48], [-3.38, 2.76, 41.32], [-4.23, 5.47, 40.99], [-1.91, 6.72, 40.63], [-4.36, 0.17, 39.52], [-5.15, 3.03, 39.14], [-5.95, 5.84, 38.86], [-3.5, 7.45, 38.57], [-5.94, 0.92, 37.53], [-3.64, 2.14, 36.76], [-4.44, 4.94, 36.73], [-5.36, 7.42, 36.61], [-7.47, 1.8, 34.5], [-5.14, 3.03, 34.38], [-5.95, 5.83, 34.35], [-3.65, 7.04, 33.61], [-6.07, 0.54, 32.56], [-3.61, 2.15, 32.18], [-4.46, 4.9, 31.93], [-5.28, 7.73, 31.65], [-7.7, 1.18, 30.54], [-5.36, 2.43, 29.96], [-6.14, 5.34, 29.48], [-3.86, 6.54, 29.79], [-8.95, 2.76, 41.48], [-6.62, 4.02, 41.32], [-7.47, 6.72, 40.99], [-5.14, 7.98, 40.63], [-7.59, 1.43, 39.52], [-8.39, 4.28, 39.14], [-9.19, -2.96, 38.86], [-6.73, -1.36, 38.57], [-9.18, 2.17, 37.53], [-6.88, 3.39, 36.76], [-7.68, 6.2, 36.73], [-8.59, -1.38, 36.61], [-10.7, 3.06, 34.5], [-8.38, 4.29, 34.38], [-9.18, -2.97, 34.35], [-6.89, -1.77, 33.63], [-9.3, 1.8, 32.56], [-6.85, 3.4, 32.2], [-7.69, 6.15, 31.94], [-8.49, -1.1, 31.64], [-10.93, 2.44, 30.57], [-8.6, 3.67, 30.0], [-9.43, -3.45, 29.53], [-7.1, -2.31, 29.72]], "largest_force_eV_per_A": 0.056}, "notes_on_the_results": {"warnings": ["The joined cell has rearranged, moving an atom of Se in Se by 2.9 Å, and another search could end elsewhere.", "The crystals have begun to react or mix, and the values include that. These atoms have lost at least half of their shortest bonds to their own crystal, and are bonded to the other: 6 Se of Se (from Se to Nb)."]}, "run_times": ["structure search with the learned potential PET-MAD and D3 (204 atoms): 630 s on 16 vCPUs (AMD EPYC).", "r²SCAN+rVV10 potentials and edges of a bulk crystal in our DFT code (3 atoms): 14 s on 16 vCPUs (Intel Xeon).", "HSE06 band edges of a bulk crystal in our DFT code (3 atoms): 12 s on 16 vCPUs (AMD EPYC).", "r²SCAN+rVV10 relaxation of a slab in our DFT code, 3 runs (96 to 204 atoms): 69 to 1,042 s each on 16 vCPUs (AMD EPYC).", "r²SCAN+rVV10 single point of a slab in our DFT code (204 atoms): 431 s on 60 vCPUs (Intel Xeon).", "r²SCAN+rVV10 single point of a slab in our DFT code, 2 runs (96 to 108 atoms): 128 to 343 s each on 16 vCPUs (AMD EPYC, Intel Xeon)."]}